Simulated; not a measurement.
{"material": "P2₁/m HfS₃(001) on F-43m GaSb(110)", "family": "junctions of semiconductors and insulators", "design": {"substrate": "GaSb", "film": "HfS3", "fit": 1}, "method": "One abrupt interface between two stoichiometric slabs in vacuum, at 0 K, with the film strained to the substrate. Indices are on the axes of each space group's standard setting. Each crystal was relaxed beforehand in r²SCAN+rVV10 in VASP. The learned potential PET-MAD ranked its faces and endings, and with D3 chose the arrangement, and but for magnetic metals and some other magnets set the film's thinning and inner displacements and each slab's far face, which DFT holds as they are. r²SCAN+rVV10 in our DFT code (PAW, 480 eV, dipole correction) relaxed up to 6 Å on each side of the interface, and the same atoms of each slab alone, for up to three pairs of endings. The values are those of the pair with the highest work of separation less the cost of its two cuts, which is the potential's less what the bare slabs gain in DFT. Band edges are those of the unstrained bulk crystals in HSE06, plus any spin–orbit shift from r²SCAN in VASP, lined up by the atoms' potentials in each slab's middle, and followed to the interface along any field there.", "check_against_measurements": {"summary": "The valence offsets were compared with published measurements on 103 pairs, whatever face was measured, and the conduction offsets on 40, many of them derived from measured gaps. They were 0.91 and 0.93 eV off (root mean square). Half of the valence offsets were within 0.38 eV, but 19 missed by over 1 eV, and the worst by 3.9 eV. Sorted afterwards, those with a face that is said to be made neutral by a partly filled plane, or with a warning of a field, did no better than predicting no change, and those with a gap of over 6 eV were about 1.2 eV off. The work and the dipole are unchecked. About a fifth of the library was added after this comparison: most of its magnets, ordered alloys and semimetals, every crystal of over 24 atoms, and those with Pr, Nd or a noble gas.", "properties": {"valence offset": {"bar": "missed, with a mean error in a change of 0.92 eV, against a bar of 0.35 and 1.76 for predicting no change", "least_change_taken_as_resolved": "0.95 eV"}, "conduction offset": {"bar": "missed, with a mean error in a change of 0.70 eV, against a bar of 0.35 and 1.42 for predicting no change", "least_change_taken_as_resolved": "0.95 eV"}}}, "known_limit": "Our DFT code often warns that a k-mesh, which is shifted off Γ, lacks the crystal's symmetry. For 107 bulk crystals with that warning, the HSE06 gaps were within 0.1 eV of VASP's. Its effect on the slabs is untested.", "warnings": ["Nothing tests how far the two crystals would react in time, or whether this interface could be grown. Other faces, endings or oxygen contents can give very different values."], "substrate": {"formula": "GaSb", "space_group": "F-43m", "lattice_lengths_A": [6.11, 6.11, 6.11], "face": "(110)", "cells_in_the_ending": 1, "outer_planes_before_relaxing": "GaSb, GaSb at 2.2 Å", "on_the_relaxed_bare_face": "each element's outermost atom lies at a depth of 0.0 Å for Sb and 0.8 Å for Ga", "hse06_gap_eV": 0.61, "r2scan_rvv10_gap_without_spin_orbit_coupling_eV": 0.49, "spin_orbit_coupling_included": true, "bare_ionisation_energy_eV": 4.56, "bare_electron_affinity_eV": 3.95}, "film": {"formula": "HfS3", "space_group": "P2_1/m", "lattice_lengths_A": [5.096, 3.591, 8.996], "face": "(001)", "cells_in_the_ending": 1, "outer_planes_before_relaxing": "S₂, Hf at 1.6 Å, S at 2.5 Å", "on_the_relaxed_bare_face": "each element's outermost atom lies at a depth of 0.0 Å for S and 1.6 Å for Hf", "note": "The lattice lengths are the unstrained crystal's, and the bare levels the strained film's.", "hse06_gap_eV": 1.94, "r2scan_rvv10_gap_without_spin_orbit_coupling_eV": 1.41, "spin_orbit_coupling_included": true, "bare_ionisation_energy_eV": 6.46, "bare_electron_affinity_eV": 4.52}, "fit": "3 cells of HfS₃(001) on 2 of GaSb(110), with [1-10] along [001], in 52.8 Å² and 116 atoms; the film is strained by −1.8% and −2.1% in the plane and +1.5% along its normal", "values": {"valence_offset_eV": -1.74, "conduction_offset_eV": -0.42, "work_of_separation_J_per_m2": 0.24, "shortest_distance_across_A": 3.63, "interface_dipole_eV": 0.15, "alignment": "staggered (type II), with the lower conduction edge in HfS₃ and the higher valence edge in GaSb"}, "standard_errors": {}, "definitions": {"valence_offset_eV": "The film's valence edge less the substrate's.", "conduction_offset_eV": "The film's conduction edge less the substrate's.", "work_of_separation_J_per_m2": "The energy to part the interface into two relaxed slabs, with the film still strained.", "shortest_distance_across_A": "The shortest distance between an atom of the substrate and one of the film.", "interface_dipole_eV": "How far joining raises the film's levels against the substrate's, from where a common vacuum level puts them."}, "search": ["the learned potential PET-MAD, with D3's dispersion, relaxed 32 placings, and has a work of separation of 0.26 J/m² for this one", "GaSb ends, before relaxing and in one cell of its face, in GaSb, GaSb at 2.2 Å", "HfS₃ ends, before relaxing and in one cell of its face, in S₂, Hf at 1.6 Å, S at 2.5 Å"], "other_endings": [], "bonding": "shortest distance across 3.63 Å (S–Sb, the film's atom first); contacts within 1.17 times their covalent radii and 0.7 Å of both atoms' shortest: none", "structure": {"cell_A": [[0.0, 6.11, 0.0], [-8.64, 0.0, 0.0], [0.0, 0.0, 64.0]], "symbols": "Ga Sb Ga Sb Ga Sb Ga Sb Ga Sb Ga Sb Ga Sb Ga Sb Ga Sb Ga Sb Ga Sb Ga Sb Ga Sb Ga Sb Ga Sb Ga Sb Ga Sb Ga Sb Ga Sb Ga Sb Ga Sb Ga Sb S S Hf S S Hf S S S S Hf S S Hf S S S S Hf S S Hf S S S S Hf S S Hf S S S S Hf S S Hf S S S S Hf S S Hf S S S S Hf S S Hf S S S S Hf S S Hf S S S S Hf S S Hf S S", "substrate_atoms": 44, "positions_from_the_learned_potential_A": [[-0.01, 0.46, 8.13], [-2.17, 1.74, 7.35], [-2.16, 3.03, 9.69], [-8.64, 4.57, 9.82], [-4.32, 0.01, 11.96], [-2.16, 1.55, 11.93], [-2.16, 3.05, 14.11], [-4.32, 4.58, 14.11], [-4.32, 0.0, 16.27], [-2.16, 1.53, 16.27], [-2.16, 3.05, 18.43], [-4.32, 4.58, 18.43], [-4.32, 0.0, 20.59], [-2.16, 1.53, 20.59], [-2.16, 3.05, 22.75], [-4.32, 4.58, 22.75], [-4.32, 0.01, 24.9], [-2.15, 1.54, 24.92], [-2.16, 3.01, 27.17], [-4.32, 4.55, 27.04], [-4.31, 0.43, 28.75], [-2.15, 1.71, 29.49], [-4.33, 0.46, 8.13], [-6.49, 1.74, 7.35], [-6.48, 3.03, 9.69], [-4.32, 4.57, 9.82], [-8.64, 0.01, 11.96], [-6.48, 1.55, 11.93], [-6.48, 3.05, 14.11], [0.0, 4.58, 14.11], [0.0, 0.0, 16.27], [-6.48, 1.53, 16.27], [-6.48, 3.05, 18.43], [0.0, 4.58, 18.43], [0.0, 0.0, 20.59], [-6.48, 1.53, 20.59], [-6.48, 3.05, 22.75], [0.0, 4.58, 22.75], [-8.64, 0.01, 24.9], [-6.48, 1.55, 24.93], [-6.48, 3.0, 27.18], [-8.63, 4.55, 27.04], [-8.62, 0.43, 28.74], [-6.46, 1.72, 29.51], [-5.2, 3.63, 56.65], [-6.89, 1.26, 56.63], [-0.29, 1.42, 55.06], [-7.49, 3.46, 54.14], [-7.49, 0.4, 53.2], [-6.05, 2.44, 52.28], [-8.09, 2.61, 50.71], [-6.9, 4.29, 50.7], [-7.42, 0.51, 47.61], [-6.22, 2.2, 47.59], [-8.26, 2.36, 46.03], [-6.82, 4.4, 45.1], [-6.82, 1.35, 44.15], [-5.38, 3.38, 43.23], [-7.43, 3.55, 41.66], [-0.47, 1.16, 41.64], [-6.76, 1.45, 38.55], [-5.55, 3.14, 38.54], [-7.6, 3.31, 36.97], [-0.4, 1.27, 36.05], [-6.16, 2.29, 35.11], [-7.59, 0.25, 34.2], [-6.75, 4.5, 32.59], [-8.45, 2.13, 32.63], [-8.08, 5.67, 56.65], [-1.13, 3.29, 56.63], [-3.17, 3.46, 55.06], [-1.73, 5.5, 54.14], [-1.73, 2.44, 53.2], [-0.29, 4.48, 52.28], [-2.33, 4.64, 50.71], [-1.14, 0.22, 50.7], [-1.66, 2.55, 47.61], [-0.46, 4.23, 47.59], [-2.5, 4.4, 46.03], [-1.06, 0.33, 45.1], [-1.06, 3.38, 44.15], [-8.26, 5.42, 43.23], [-1.67, 5.58, 41.66], [-3.35, 3.2, 41.64], [-1.0, 3.49, 38.55], [-8.43, 5.18, 38.54], [-1.84, 5.34, 36.97], [-3.28, 3.31, 36.05], [-0.4, 4.33, 35.11], [-1.84, 2.29, 34.19], [-0.99, 0.42, 32.62], [-2.69, 4.16, 32.6], [-2.32, 1.6, 56.65], [-4.01, 5.33, 56.63], [-6.05, 5.49, 55.06], [-4.61, 1.42, 54.14], [-4.61, 4.48, 53.2], [-3.17, 0.4, 52.28], [-5.21, 0.57, 50.71], [-4.02, 2.26, 50.7], [-4.54, 4.58, 47.61], [-3.34, 0.16, 47.59], [-5.38, 0.33, 46.03], [-3.94, 2.37, 45.1], [-3.94, 5.42, 44.15], [-2.5, 1.34, 43.23], [-4.55, 1.51, 41.66], [-6.23, 5.24, 41.64], [-3.88, 5.53, 38.55], [-2.67, 1.1, 38.54], [-4.72, 1.27, 36.97], [-6.15, 5.34, 36.05], [-3.28, 0.25, 35.1], [-4.72, 4.33, 34.19], [-3.88, 2.46, 32.62], [-5.55, 0.09, 32.62]], "relaxed_positions_A": [[-0.01, 0.46, 8.13], [-2.17, 1.74, 7.35], [-2.16, 3.03, 9.69], [-8.64, 4.57, 9.82], [-4.32, 0.01, 11.96], [-2.16, 1.55, 11.93], [-2.16, 3.05, 14.11], [-4.32, 4.58, 14.11], [-4.32, 0.0, 16.27], [-2.16, 1.53, 16.27], [-2.16, 3.05, 18.43], [-4.32, 4.58, 18.43], [-4.32, 0.0, 20.59], [-2.16, 1.53, 20.59], [-2.16, 3.05, 22.75], [-4.32, 4.58, 22.75], [-4.32, 0.01, 24.89], [-2.16, 1.54, 24.92], [-2.16, 3.02, 27.13], [-4.32, 4.56, 27.04], [-4.31, 0.43, 28.75], [-2.15, 1.74, 29.46], [-4.33, 0.46, 8.13], [-6.49, 1.74, 7.35], [-6.48, 3.03, 9.69], [-4.32, 4.57, 9.82], [-8.64, 0.01, 11.96], [-6.48, 1.55, 11.93], [-6.48, 3.05, 14.11], [0.0, 4.58, 14.11], [0.0, 0.0, 16.27], [-6.48, 1.53, 16.27], [-6.48, 3.05, 18.43], [0.0, 4.58, 18.43], [0.0, 0.0, 20.59], [-6.48, 1.53, 20.59], [-6.48, 3.05, 22.75], [0.0, 4.58, 22.75], [-8.64, 0.01, 24.89], [-6.48, 1.54, 24.92], [-6.48, 3.01, 27.14], [-8.64, 4.56, 27.05], [-8.62, 0.44, 28.75], [-6.46, 1.74, 29.49], [-5.21, 3.63, 56.68], [-6.89, 1.26, 56.66], [-0.29, 1.42, 55.1], [-7.49, 3.46, 54.18], [-7.49, 0.4, 53.23], [-6.05, 2.44, 52.31], [-8.1, 2.6, 50.75], [-6.9, 4.29, 50.73], [-7.43, 0.51, 47.64], [-6.22, 2.2, 47.63], [-8.27, 2.36, 46.06], [-6.82, 4.4, 45.14], [-6.83, 1.34, 44.19], [-5.39, 3.38, 43.26], [-7.43, 3.55, 41.7], [-0.47, 1.16, 41.68], [-6.76, 1.45, 38.59], [-5.55, 3.14, 38.58], [-7.6, 3.31, 37.01], [-0.4, 1.27, 36.08], [-6.16, 2.29, 35.13], [-7.6, 0.25, 34.2], [-6.76, 4.5, 32.6], [-8.45, 2.13, 32.65], [-8.09, 5.67, 56.68], [-1.13, 3.29, 56.66], [-3.17, 3.46, 55.1], [-1.73, 5.49, 54.18], [-1.73, 2.44, 53.23], [-0.29, 4.48, 52.31], [-2.34, 4.64, 50.75], [-1.14, 0.22, 50.73], [-1.67, 2.55, 47.64], [-0.46, 4.23, 47.63], [-2.5, 4.4, 46.06], [-1.06, 0.33, 45.14], [-1.07, 3.38, 44.19], [-8.27, 5.42, 43.26], [-1.67, 5.58, 41.7], [-3.35, 3.2, 41.68], [-1.0, 3.49, 38.59], [-8.44, 5.17, 38.58], [-1.84, 5.34, 37.01], [-3.28, 3.31, 36.08], [-0.4, 4.33, 35.13], [-1.84, 2.29, 34.21], [-0.99, 0.42, 32.63], [-2.69, 4.15, 32.61], [-2.33, 1.6, 56.68], [-4.01, 5.33, 56.66], [-6.05, 5.49, 55.1], [-4.61, 1.42, 54.18], [-4.61, 4.47, 53.23], [-3.17, 0.4, 52.31], [-5.22, 0.57, 50.75], [-4.02, 2.26, 50.73], [-4.55, 4.58, 47.64], [-3.34, 0.16, 47.63], [-5.39, 0.33, 46.06], [-3.94, 2.36, 45.14], [-3.95, 5.42, 44.19], [-2.51, 1.34, 43.26], [-4.55, 1.51, 41.7], [-6.23, 5.24, 41.68], [-3.88, 5.53, 38.59], [-2.67, 1.1, 38.58], [-4.72, 1.27, 37.01], [-6.16, 5.34, 36.08], [-3.28, 0.25, 35.13], [-4.72, 4.32, 34.2], [-3.88, 2.45, 32.64], [-5.55, 0.09, 32.64]], "largest_force_eV_per_A": 0.022}, "run_times": ["structure search with the learned potential PET-MAD and D3 (116 atoms): 136 s on 16 vCPUs (Intel Xeon).", "r²SCAN+rVV10 potentials and edges of a bulk crystal in our DFT code, 2 runs (2 to 8 atoms): 4 to 7 s each on 16 vCPUs (AMD EPYC, Intel Xeon).", "HSE06 band edges of a bulk crystal in our DFT code, 2 runs (2 to 8 atoms): 8 to 13 s each on 16 vCPUs (AMD EPYC, Intel Xeon).", "r²SCAN+rVV10 relaxation of a slab in our DFT code, 3 runs (44 to 116 atoms): 34 to 277 s each on 16 vCPUs (AMD EPYC).", "r²SCAN+rVV10 single point of a slab in our DFT code, 3 runs (44 to 116 atoms): 32 to 209 s each on 16 vCPUs (AMD EPYC)."]}